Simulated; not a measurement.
{"material": "Fm-3m NiSi₂(111) on P-3m1 Nd₂O₃(0001)", "family": "metals on semiconductors and insulators", "design": {"substrate": "Nd2O3", "film": "NiSi2", "fit": 1}, "method": "One abrupt interface between two stoichiometric slabs in vacuum, at 0 K, with the film strained to the substrate. Indices are on the axes of each space group's standard setting. Each crystal was relaxed beforehand in r²SCAN+rVV10 in VASP. The learned potential PET-MAD ranked its faces and endings, and with D3 chose the arrangement, and but for magnetic metals and some other magnets set the film's thinning and inner displacements and each slab's far face, which DFT holds as they are. r²SCAN+rVV10 in our DFT code (PAW, 480 eV, dipole correction) relaxed up to 6 Å on each side of the interface, and the same atoms of each slab alone, for up to three pairs of endings. The values are those of the pair with the highest work of separation less the cost of its two cuts, which is the potential's less what the bare slabs gain in DFT. Band edges are those of the unstrained bulk crystals in HSE06, plus any spin–orbit shift from r²SCAN in VASP, lined up by the atoms' potentials in each slab's middle, and followed to the interface along any field there.", "check_against_measurements": {"summary": "The barriers were compared with published measurements on 249 pairs, whatever face was measured and with a pair's two barriers related by its measured gap, and were 0.45 eV off for electrons and 0.53 for holes (root mean square), with the largest misses on wide gaps. Their differences between two substrates under one metal beat predicting none, though for electrons only narrowly without the gaps of over 5 eV, but those between two metals on one substrate didn't: they were 0.44 eV off against 0.38, though 70% of those measured at 0.2 eV or more had the right sign. The works were compared with those of 62 pairs, mostly from liquid drops on ceramics or glass and then raised by 28% (the median by which the solid metals' calculated surface energies exceed their liquids' measured surface tensions), and were 0.76 J/m² too high on average, most of all on nitrides, SiC and diamond, and their differences were worse than predicting none (1.04 against 0.54 J/m²). The dipole is unchecked. Where two metals' barriers were calculated to differ by 0.65 eV or more, the measured difference was typically a third of that, so a ranking of metals is the calculation's, and may not hold in real contacts. The 25 electron barriers that were calculated at 0.6 eV or less, with 1.5 eV or more for holes, were 0.5 eV too low on average. About a fifth of the library was added after this comparison: most of its magnets, ordered alloys and semimetals, every crystal of over 24 atoms, and those with Pr, Nd or a noble gas. Eleven electron barriers with those metals, seven of them Cr's, were then 0.77 eV off, or 0.43 without Cr on BN, which was 2.2 eV too low. Three more were stopped unfinished.", "properties": {"electron barrier": {"bar": "missed, with an error in a change of substrate of 0.63 eV, against a bar of 0.40 and 1.31 for predicting no change", "least_change_taken_as_resolved": "0.65 eV"}, "hole barrier": {"bar": "missed, with an error in a change of substrate of 0.80 eV, against a bar of 0.40 and 1.71 for predicting no change", "least_change_taken_as_resolved": "0.8 eV"}}, "failed": {"a barrier's change between two metals on one substrate": "an error of 0.44 eV, against a bar of 0.40 and 0.38 for predicting no change", "work of separation": "an error in a change of 1.04 J/m², against a bar of 0.45 and 0.54 for predicting no change"}}, "known_limit": "Against measurements of liquid metals on crystals with a gap, this method's works of separation did worse than predicting no change. They are those of ideal, clean faces, and can be many times the measured ones, above all on diamond, SiC and nitrides.", "warnings": ["The 4f electrons of Nd are held in the core, as for a trivalent atom, by pslibrary's PAW files with an added f projector that was set by agreement with VASP.", "In real Nd₂O₃, 4f levels can lie inside this gap, which may then be narrower by half an eV or more, and neither code has them.", "Nothing tests how far the two crystals would react in time, or whether this interface could be grown. Other faces, endings or oxygen contents can give very different values."], "caution": "Some of these results are doubtful; see the notes after them.", "substrate": {"formula": "Nd2O3", "space_group": "P-3m1", "lattice_lengths_A": [3.841, 3.841, 5.984], "face": "(0001)", "cells_in_the_ending": 1, "outer_planes_before_relaxing": "O, Nd at 0.6 Å, O at 2.1 Å", "on_the_relaxed_bare_face": "each element's outermost atom lies at a depth of 0.0 Å for O and 0.6 Å for Nd", "hse06_gap_eV": 5.27, "r2scan_rvv10_gap_without_spin_orbit_coupling_eV": 4.22, "spin_orbit_coupling_included": true, "bare_ionisation_energy_eV": 6.72, "bare_electron_affinity_eV": 1.45}, "film": {"formula": "NiSi2", "space_group": "Fm-3m", "lattice_lengths_A": [5.375, 5.375, 5.375], "face": "(111)", "cells_in_the_ending": 1, "outer_planes_before_relaxing": "Si, Ni at 0.8 Å, Si at 1.6 Å", "on_the_relaxed_bare_face": "each element's outermost atom lies at a depth of 0.0 Å for Si and 0.7 Å for Ni", "note": "The lattice lengths are the unstrained crystal's, and the bare levels the strained film's.", "bare_work_function_eV": 4.72}, "fit": "1 cell of NiSi₂(111) on 1 of Nd₂O₃(0001), with [01-1] along [11-20], in 12.8 Å² and 32 atoms; the film is strained by +1.1% and +1.1% in the plane and −0.6% along its normal", "values": {"electron_barrier_eV": 0.37, "hole_barrier_eV": 4.9, "work_of_separation_J_per_m2": 1.62, "shortest_distance_across_A": 1.78, "interface_dipole_eV": 2.9}, "standard_errors": {"electron_barrier_eV": 0.2, "hole_barrier_eV": 0.2, "interface_dipole_eV": 0.2}, "definitions": {"electron_barrier_eV": "The substrate's conduction edge less the Fermi level.", "hole_barrier_eV": "The Fermi level less the substrate's valence edge.", "work_of_separation_J_per_m2": "The energy to part the interface into two relaxed slabs, with the film still strained.", "shortest_distance_across_A": "The shortest distance between an atom of the substrate and one of the film.", "interface_dipole_eV": "How far joining raises the film's levels against the substrate's, from where a common vacuum level puts them.", "standard_errors": "Rough allowances for tied endings, a field in a slab, charge in r²SCAN's bands or a semimetal's gap on the k-mesh. They aren't statistical, and leave out the method's own error."}, "search": ["the learned potential PET-MAD, with D3's dispersion, relaxed 32 placings, and has a work of separation of 1.86 J/m² for this one", "Nd₂O₃ ends, before relaxing and in one cell of its face, in O, Nd at 0.6 Å, O at 2.1 Å", "NiSi₂ ends, before relaxing and in one cell of its face, in Si, Ni at 0.8 Å, Si at 1.6 Å", "the potential has no spin, and was given La in place of Nd"], "other_endings": [], "bonding": "shortest distance across 1.78 Å (Si–O, the film's atom first); contacts within 1.17 times their covalent radii and 0.7 Å of both atoms' shortest: Si–O 7.8 per nm² at 1.78 Å, Ni–Nd 7.8 per nm² at 3.08 Å", "structure": {"cell_A": [[3.841, 0.0, 0.0], [-1.921, 3.327, 0.0], [0.0, 0.0, 50.4]], "symbols": "O Nd O Nd O O Nd O Nd O O Nd O Nd O O Nd O Nd O Si Ni Si Si Ni Si Si Ni Si Si Ni Si", "substrate_atoms": 20, "positions_from_the_learned_potential_A": [[-0.0, 2.22, 7.6], [1.92, 1.11, 8.29], [0.0, 0.01, 9.85], [-0.0, 2.22, 11.39], [1.92, 1.11, 12.08], [-0.0, 2.22, 13.89], [1.92, 1.11, 14.54], [0.0, 0.0, 16.01], [-0.0, 2.22, 17.49], [1.92, 1.11, 18.13], [-0.0, 2.22, 19.88], [1.92, 1.11, 20.52], [0.0, 0.0, 22.0], [-0.0, 2.22, 23.47], [1.92, 1.11, 24.12], [0.0, 2.22, 25.98], [1.92, 1.11, 26.57], [-0.0, 0.01, 28.28], [-0.0, 2.22, 29.66], [1.92, 1.11, 30.45], [0.0, 0.01, 42.8], [0.0, 2.23, 42.05], [1.92, 1.12, 41.35], [0.01, 2.22, 39.77], [1.93, 1.12, 38.99], [0.01, 0.01, 38.25], [1.93, 1.11, 36.67], [0.0, 0.01, 35.95], [0.0, 2.22, 35.19], [0.0, 0.0, 33.61], [0.0, 2.22, 32.91], [1.92, 1.11, 32.2]], "relaxed_positions_A": [[-0.0, 2.22, 7.6], [1.92, 1.11, 8.29], [0.0, 0.01, 9.85], [-0.0, 2.22, 11.39], [1.92, 1.11, 12.08], [0.0, 2.22, 13.89], [1.92, 1.11, 14.54], [0.0, 0.0, 16.01], [0.0, 2.22, 17.49], [1.92, 1.11, 18.13], [0.0, 2.22, 19.88], [1.92, 1.11, 20.52], [0.0, 0.0, 22.0], [0.0, 2.22, 23.47], [1.92, 1.11, 24.12], [0.0, 2.22, 25.88], [1.92, 1.11, 26.52], [0.0, -0.0, 28.05], [0.01, 2.22, 29.48], [1.93, 1.11, 30.11], [-0.04, 0.03, 42.56], [-0.04, 2.24, 41.81], [1.88, 1.14, 41.11], [-0.04, 2.24, 39.53], [1.88, 1.14, 38.75], [-0.04, 0.03, 38.01], [1.91, 1.12, 36.44], [-0.01, 0.01, 35.67], [-0.01, 2.23, 34.9], [-0.0, 0.0, 33.34], [0.0, 2.22, 32.57], [1.92, 1.11, 31.89]], "largest_force_eV_per_A": 0.031}, "notes_on_the_results": {"warnings": ["The Fermi level has reached r²SCAN's own conduction band, whose carriers hold it back, so the barriers are less sure. The edges are read just behind the relaxed atoms."]}, "run_times": ["structure search with the learned potential PET-MAD and D3 (32 atoms): 71 s on 16 vCPUs (AMD EPYC).", "r²SCAN+rVV10 potentials and edges of a bulk crystal in our DFT code (5 atoms): 8 s on 16 vCPUs (AMD EPYC).", "HSE06 band edges of a bulk crystal in our DFT code (5 atoms): 29 s on 16 vCPUs (AMD EPYC).", "r²SCAN+rVV10 relaxation of a slab in our DFT code, 3 runs (12 to 32 atoms): 40 to 223 s each on 16 vCPUs (Intel Xeon).", "r²SCAN+rVV10 single point of a slab in our DFT code, 3 runs (12 to 32 atoms): 19 to 85 s each on 16 vCPUs (Intel Xeon)."]}